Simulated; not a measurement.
{"film": "amorphous In–Ti oxide (In:Ti = 5:1)", "defect": "one H in an oxygen vacancy", "series": "Single H atoms in oxygen vacancies in amorphous In–Ti oxide (In:Ti = 5:1), from site to site", "method": "Plane-wave PAW DFT in our DFT code, at the one k-point (¼, ¼, ¼) and at the film's own fixed lattice. r²SCAN found the structures, with the middle of a smooth cutoff at 330 eV in the searches and then at 540 eV. HSE06, DD-PBE0 and HISS are single points at those structures, at 510 eV. DD-PBE0 has 1/ε∞ = 0.24 of exact exchange, by the film's calculated ε∞, and HISS is a double range-separated hybrid. An even number of electrons was relaxed without spin, and then tested for a lower magnetic state in r²SCAN, but in the hybrids' single points only at saddles with a narrow gap, and where Ti has about a fifth or more of r²SCAN's highest filled level. \"HSE06, relaxed\" is no single point, but has each structure converged again in HSE06. At each charge DFT relaxed starting structures about the site, and for a full shell that stayed there a learned potential proposed more. The lowest form at the site was taken, which needn't be the lowest in the cell. Where hops were searched, it then settled, step by step, into any lower minimum that it reaches with its electrons kept, either over less than 0.2 eV or, if that minimum is no hop away, by a way no higher than its lowest hop. Values are for the settled form unless they say otherwise. No search was made for single electrons on one or two Ti ions, which r²SCAN may not hold. Only forms with the H on metal were searched, and a hydroxyl beside trapped electrons may lie lower, as one did by 1.1 eV in r²SCAN in a cell of amorphous SnO₂. Further electrons count as the defect's if a metal within 4.2 Å of the H has a good share of them, so their trap may be a new bond beside it. Some starts at −1 moved metals, an O or the H by 1 to 3 Å to make room for one, and how fast such a form arises is unknown. The learned potential followed up only the first round of those starts, and only where that gave a new or lower form. A hop moves an O or H by over 1.5 Å to another site, or changes what an H is bonded to. It keeps any trapped electrons at every minimum and saddle on its way, and in r²SCAN has a barrier back of at least 0.15 eV. Its barrier is r²SCAN's highest saddle over the start, with no zero-point energy or correction for images. Where it has several, those within 0.1 eV of that one were tested too, and some lower ones, as where its prefactor is large. Its rate adds the waiting time over any of them that lengthens the wait by a quarter or more in some method. An untested one may still be the slowest. A rate is along that one way, and counts no time in any minimum but the start. A hop's end may fall further. A single hop may be undone, so these aren't the activation energies of diffusion. Climbing-image nudged elastic bands (NEBs) ran towards the likeliest neighbouring minima. A saddle was sought at each hump, and any that converged was relaxed down both sides, until saddles, or NEBs with no hump, joined the two ends, or a few rounds had run. The lowest hops found are given, with each sort of end in turn. Rates are from harmonic transition-state theory with quantum modes and no thermal expansion, times Skodje and Truhlar's tunnelling factor for a parabolic barrier. A prefactor is one saddle's rate divided by exp(−barrier/kT), so it includes the zero-point energy, which the barrier leaves out. Every method's rate has r²SCAN's prefactor, in which any other mode within 15 cm⁻¹ of zero counts as 15. The modes are the whole cell's, at the lower cutoff. Structures and charges are r²SCAN's. A metal counts as bonded to O and to H within 2.65 and 2.45 Å for In and 2.55 and 2.3 Å for Ti. A bond to O is broken or made if it passes that by 0.15 Å on both sides. Coordinates are in Å from the O, the vacant site, the H or the middle of two H.", "film's_making": "The film is modelled by 6 cubic and periodic cells of 155 atoms, with no surface and no hydrogen of their own. They're fully oxidised (In at +3, Ti at +4), so no cation dopes them, and they have no carriers. A learned potential cooled each from a melt, at 30 K/ps from 1,900 to 700 K, at no pressure. Its cations began mixed at random, and cells so small can't show whether they would separate. 1 more of this film's cells was dropped for beginning to crystallise. r²SCAN relaxed the cells to zero pressure, though a cube keeps a shear stress, mostly of 1 to 2 GPa, and aged them: it put a vacancy (neutral, and +2) or a proton at each O, or a hydride beside each metal atom, relaxed, undid that and relaxed again, and kept forms that were over 0.04 eV lower with no O–O or metal–metal bond. A wider search can still find lower ones. A sputtered or ALD film isn't made so, and its structure may differ.", "known_errors": "A random sample of defects was repeated, across some tens of amorphous oxides of In or Sn with various other cations. At the same structures, 55 r²SCAN barriers differed in VASP by 0.04 eV (root mean square; 5% of their mean). Against the RPA at the same structures, 227 barriers differed by 14% of their mean in r²SCAN, 8% in HSE06, 7% in DD-PBE0 and 18% in HISS (root mean squares). On average r²SCAN's were 7% lower, and HISS's 7% higher. The following tests are of the same methods in amorphous In–Ga–Zn oxides, and not in this film. At 34 sites r²SCAN's search was repeated with twice the effort and another seed. Of their 50 lowest barriers, 37 stayed within 0.05 eV. The rest moved by a median of 24%, and three several-fold, mostly as the defect began in another form. At the full cutoff and with opposite finite differences, 12 hops' r²SCAN prefactors moved by 0.08 of a decade (root mean square; 20%), but the harmonic approximation itself wasn't tested. Converged again in cells eight times as large, in r²SCAN at the lower cutoff, 61 barriers moved by 0.10 eV (root mean square; 12% of their mean), and most where the defect rearranges the film widely. Nine more had saddles whose filled level lay over r²SCAN's conduction edge or within 0.3 eV of it, and at least four of those ionised. Even with their electrons kept at the defect, the nine fell by 25% on average (17% in HSE06 at those structures), and two by over 75%.", "lab_check": "Nothing that this method gives for defects in this film has been checked against measurements. Against six measured amorphous oxides with Sn or Mg, HSE06's gaps were on average 31% too narrow, and HISS's and DD-PBE0's 12 and 15% off (root mean squares). What follows is of the same method in oxides of In, Ga and Zn alone. We found no measured barrier or rate that is known to be this defect's, so these values are unchecked. Models of films' anneals and transistors' drift that were built on like calculations have missed their tests against measurements.", "cell": {"atoms": "In50 Ti10 O95", "side_Å": 12.61, "film's_density_g/cm³": 6.37}, "site": "cell 5, site 77 (In2Ti2), an O that was chosen at random, apart from its cell's others", "charges": [{"charge": "+1", "start": {"vacant_O_site_in_the_perfect_film,_which_isn't_the_chosen_one": {"its_metals_(and_how_many_O_each_has)": "Ti at 1.84 Å (5 O), In at 2.15 Å (6 O), In at 2.24 Å (6 O)", "Bader_charge_e": -1.23, "electron's_potential_energy_over_the_mean_at_O_eV": 0.05}, "hydrogen_is": "H on metal", "hydrogen": [{"nearest_O_Å": 2.504, "its_metals": "In at 1.77 Å (4 O), In at 1.98 Å (5 O)", "Bader_charge_e": -0.41}]}, "search": "117 relaxations at neighbouring places, 46 NEBs and 56 saddles", "hops": [{"hop": "from H on metal to a hydroxyl", "saddles_on_the_way": 2, "H_moves_Å": [2.72], "film's_change": {"furthest_move": "O by 1.10 Å", "move_over_0.5_Å": "4 O, 3 In and 1 Ti", "bonds_broken": "5 In–O", "bonds_made": "5 In–O and 2 Ti–O"}, "saddle": {"its_unstable_mode_moves_most": "H", "hydrogen": [{"nearest_O_Å": 1.383, "next_O_Å": 2.84, "between_those_O_Å": 2.76, "nearest_O's_metals": "Ti at 1.85 Å (5 O), In at 2.08 Å (5 O)", "its_metals": "In at 1.88 Å (3 O)", "Bader_charge_e": 0.07}], "atoms_within_3.5_Å_of_the_moving_H_xyz": "H 0.00 0.00 0.00; O -0.53 -0.35 -1.23; In 0.68 0.80 1.56; In -0.18 1.52 -2.06; Ti 0.40 -1.76 -1.97; O 2.12 -1.03 -1.58; O 1.01 -2.71 -0.21; Ti 2.74 -1.46 0.22; O -0.77 2.37 1.91; O -2.19 -2.10 1.26; O 2.47 -1.18 1.98", "imaginary_wavenumber_cm⁻¹": 915}, "end": {"hydrogen_is": "a hydroxyl", "hydrogen": [{"nearest_O_Å": 0.97, "next_O_Å": 2.63, "between_those_O_Å": 2.96, "nearest_O's_metals": "Ti at 2.12 Å (6 O), In at 2.22 Å (5 O), In at 2.57 Å (6 O)", "Bader_charge_e": 0.57}], "trapped_electrons": {"of_the_highest_filled_level": "In with 3 O has 32% (and gains 0.94 e), In with 5 O has 10% (and gains 0.21 e)", "closest_of_those_metals": "In–In at 3.22 Å, against 3.75 in the perfect film"}}, "end_over_the_start_eV": {"r²SCAN": -0.2, "HSE06": 0.08, "DD-PBE0": 0.05, "HISS": 0.42, "HSE06, relaxed": 0.09}, "barrier_eV": {"r²SCAN": 0.53, "HSE06": 0.82, "DD-PBE0": 0.8, "HISS": 1.18, "HSE06, relaxed": 0.82}, "barrier's_range_across_methods": {"eV": 0.64, "percent_of_their_mean": 78}, "zero-point_change_eV": -0.19, "other_saddles_that_slow_it": [{"over_r²SCAN's_highest_eV": {"r²SCAN": -0.29, "HSE06": -0.41, "DD-PBE0": -0.4, "HISS": -0.63}, "imaginary_wavenumber_cm⁻¹": 69, "zero-point_change_eV": -0.08, "prefactor_THz": {"100 °C": 300.0, "250 °C": 220.0, "400 °C": 200.0}}], "rates": {"100 °C": {"prefactor_THz": 350000.0, "log10_of_the_rate_per_second": {"r²SCAN": 10.3, "HSE06": 6.5, "DD-PBE0": 6.8, "HISS": 1.7, "HSE06, relaxed": 6.5}, "range_in_decades": 8.7, "H's_rate_over_D's": 2.4}, "250 °C": {"prefactor_THz": 110000.0, "log10_of_the_rate_per_second": {"r²SCAN": 11.7, "HSE06": 9.1, "DD-PBE0": 9.3, "HISS": 5.7, "HSE06, relaxed": 9.1}, "range_in_decades": 6.0, "H's_rate_over_D's": 1.5}, "400 °C": {"prefactor_THz": 64000.0, "log10_of_the_rate_per_second": {"r²SCAN": 12.3, "HSE06": 10.6, "DD-PBE0": 10.7, "HISS": 8.0, "HSE06, relaxed": 10.6}, "range_in_decades": 4.3, "H's_rate_over_D's": 1.2}}, "notes": ["Its prefactor is unusually large, as the modes are much softer at the saddle. The harmonic rate may be too high.", "Its rates, and H's over D's (in r²SCAN), count the other saddle given too, while the barrier and the prefactor beside them are those of r²SCAN's highest alone. A height over it is from single points at both saddles, as the search left them, with spin tested only at a narrow gap. Relaxed HSE06 takes HSE06's."]}, {"hop": "H moves among the metals", "saddles_on_the_way": 1, "H_moves_Å": [2.8], "film's_change": {"furthest_move": "O by 2.17 Å", "move_over_0.5_Å": "10 O and 2 Ti", "bonds_broken": "4 In–O and 3 Ti–O", "bonds_made": "7 In–O"}, "saddle": {"its_unstable_mode_moves_most": "H", "hydrogen": [{"nearest_O_Å": 2.337, "its_metals": "In at 1.73 Å (3 O), Ti at 2.19 Å (4 O)", "Bader_charge_e": -0.38}], "atoms_within_3.5_Å_of_the_moving_H_xyz": "H 0.00 0.00 0.00; In -0.18 1.27 1.16; Ti 1.98 -0.91 -0.17; O 1.10 -0.72 -1.93; O -1.61 0.12 -1.96; O 1.88 -0.93 1.64; Ti -0.60 -1.29 -2.45; O -1.16 -1.65 2.24; O 1.73 2.19 1.33; O 3.11 0.43 -0.57; O -0.92 -2.80 -1.39; O 0.16 0.80 3.15; O -1.43 2.87 1.05; In -1.49 -2.99 0.65", "imaginary_wavenumber_cm⁻¹": 29}, "end": {"hydrogen_is": "H on metal", "hydrogen": [{"nearest_O_Å": 2.583, "its_metals": "In at 1.89 Å (4 O), Ti at 2.15 Å (4 O)", "Bader_charge_e": -0.51}]}, "end_over_the_start_eV": {"r²SCAN": 0.38, "HSE06": 0.35, "DD-PBE0": 0.35, "HISS": 0.39, "HSE06, relaxed": 0.36}, "barrier_eV": {"r²SCAN": 0.57, "HSE06": 0.46, "DD-PBE0": 0.46, "HISS": 0.39}, "barrier's_range_across_methods": {"eV": 0.18, "percent_of_their_mean": 37}, "zero-point_change_eV": 0.03, "rates": {"100 °C": {"prefactor_THz": 1.3, "log10_of_the_rate_per_second": {"r²SCAN": 4.4, "HSE06": 5.9, "DD-PBE0": 5.8, "HISS": 6.8}, "range_in_decades": 2.4, "H's_rate_over_D's": 1.0}, "250 °C": {"prefactor_THz": 1.6, "log10_of_the_rate_per_second": {"r²SCAN": 6.7, "HSE06": 7.8, "DD-PBE0": 7.7, "HISS": 8.4}, "range_in_decades": 1.7, "H's_rate_over_D's": 1.0}, "400 °C": {"prefactor_THz": 1.8, "log10_of_the_rate_per_second": {"r²SCAN": 8.0, "HSE06": 8.8, "DD-PBE0": 8.8, "HISS": 9.3}, "range_in_decades": 1.3, "H's_rate_over_D's": 1.0}}, "notes": ["At the saddle, a run in relaxed HSE06 failed.", "In HISS there is little or no barrier back, so the end wouldn't last."]}, {"hop": "from H on metal to a hydroxyl", "saddles_on_the_way": 1, "H_moves_Å": [1.51], "film's_change": {"furthest_move": "O by 0.80 Å", "move_over_0.5_Å": "2 O", "bonds_broken": "1 In–O", "bonds_made": "2 In–O"}, "saddle": {"its_unstable_mode_moves_most": "H", "hydrogen": [{"nearest_O_Å": 1.462, "its_metals": "In at 1.86 Å (3 O), In at 2.39 Å (5 O)", "Bader_charge_e": 0.04}], "atoms_within_3.5_Å_of_the_moving_H_xyz": "H 0.00 0.00 0.00; O -0.32 1.04 -0.97; In 0.62 -1.17 1.30; In -0.42 -0.59 -2.28; O -1.50 0.55 2.02; In 0.93 2.77 -0.18; O -0.75 -2.44 -1.44; In -2.30 1.81 -0.74; O 2.54 -0.21 1.66; O 2.45 1.69 -0.96; O -1.07 2.89 0.68; Ti -0.63 1.99 2.44; O 1.62 -0.44 -3.02; O -2.56 -0.25 -2.34", "imaginary_wavenumber_cm⁻¹": 854}, "end": {"hydrogen_is": "a hydroxyl", "hydrogen": [{"nearest_O_Å": 0.985, "next_O_Å": 2.35, "between_those_O_Å": 3.05, "nearest_O's_metals": "In at 2.13 Å (5 O), In at 2.17 Å (5 O), In at 2.61 Å (5 O)", "Bader_charge_e": 0.53}], "trapped_electrons": {"of_the_highest_filled_level": "In with 3 O has 35% (and gains 0.96 e)"}}, "end_over_the_start_eV": {"r²SCAN": 0.42, "HSE06": 0.42, "DD-PBE0": 0.41, "HISS": 0.67, "HSE06, relaxed": 0.4}, "barrier_eV": {"r²SCAN": 1.04, "HSE06": 1.08, "DD-PBE0": 1.08, "HISS": 1.27, "HSE06, relaxed": 1.08}, "barrier's_range_across_methods": {"eV": 0.23, "percent_of_their_mean": 21}, "zero-point_change_eV": -0.09, "rates": {"100 °C": {"prefactor_THz": 3300.0, "log10_of_the_rate_per_second": {"r²SCAN": 1.5, "HSE06": 0.9, "DD-PBE0": 1.0, "HISS": -1.6, "HSE06, relaxed": 0.9}, "range_in_decades": 3.1, "H's_rate_over_D's": 2.3}, "250 °C": {"prefactor_THz": 1700.0, "log10_of_the_rate_per_second": {"r²SCAN": 5.2, "HSE06": 4.8, "DD-PBE0": 4.9, "HISS": 3.0, "HSE06, relaxed": 4.8}, "range_in_decades": 2.2, "H's_rate_over_D's": 1.8}, "400 °C": {"prefactor_THz": 1200.0, "log10_of_the_rate_per_second": {"r²SCAN": 7.3, "HSE06": 7.0, "DD-PBE0": 7.0, "HISS": 5.6, "HSE06, relaxed": 7.0}, "range_in_decades": 1.7, "H's_rate_over_D's": 1.6}}, "notes": ["Its prefactor is unusually large, as the modes are much softer at the saddle. The harmonic rate may be too high."]}]}], "note_on_the_runs": "A run of rough relaxations has up to four, with the time of all and the steps of the longest.", "run_times": ["rough r²SCAN relaxations of a search, in our DFT code, 36 runs (155 atoms): 405 to 2,333 s each on 4 vCPUs (AMD EPYC, Intel Xeon).", "rough r²SCAN bands, with their saddles and descents, in our DFT code, 46 runs (155 atoms): 207 to 5,299 s each on 4 vCPUs (AMD EPYC, Intel Xeon).", "r²SCAN saddle search and single point, in our DFT code, 3 runs (155 atoms): 278 to 1,658 s each on 8 vCPUs (AMD EPYC, Intel Xeon).", "single points in HSE06, DD-PBE0, HISS, with the search for lower states, in our DFT code, 6 runs (155 atoms): 40 to 70 s each on one H100.", "HSE06 saddle search and single point, in our DFT code, 2 runs (155 atoms): 34 to 35 s each on one H100.", "r²SCAN relaxation and single point, in our DFT code, 3 runs (155 atoms): 234 to 849 s each on 8 vCPUs (AMD EPYC, Intel Xeon).", "HSE06 relaxation and single point, in our DFT code, 3 runs (155 atoms): 25 to 26 s each on one H100.", "the whole cell's rough r²SCAN force constants, by finite differences, in our DFT code, 5 runs (155 atoms): 168 to 186 s each on one H100.", "single points in r²SCAN, HSE06, DD-PBE0, HISS, with the search for lower states, in our DFT code, 2 runs (155 atoms): 55 to 59 s each on one H100."]}